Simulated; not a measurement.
{"formula": "YAuOSe", "space_group": "P4/nmm", "property": "band gap", "method": {"name": "HSE06, without phonons or spin–orbit coupling, but for the values that name the coupling", "program": "dft", "known_error": "In our tests on 150 semiconductors to which it gave 1 to 4 eV, HSE06 missed the measured gap by 0.3 eV on average, and was up to about 1 eV too narrow in ionic ones."}, "notes": ["The change that spin–orbit coupling makes to the gap is from HSE06 made self-consistent with it.", "In our tests on 16 gaps under 4 eV, HSE06 with the coupling was 0.2 eV narrower than measured on average, and it can be 1 eV narrower in an ionic crystal."], "values": {"band_gap_eV": 1.3, "gap_type": "direct", "valence_top_at": "Γ", "conduction_bottom_at": "Γ", "least_direct_gap_eV": 1.3, "band_gap_with_spin_orbit_eV": 1.22, "least_direct_gap_with_spin_orbit_eV": 1.22}, "structure": {"origin_choice": 2, "cell": {"a": 3.916, "c": 9.56}, "sites": [["Y", "2c", 0.25, 0.25, 0.3843], ["Au", "2a", 0.75, 0.25, 0], ["O", "2b", 0.75, 0.25, 0.5], ["Se", "2c", 0.25, 0.25, 0.7837]], "relaxed_in": "r²SCAN", "starting_structure": "a guess, made by putting other elements into a known structure and scaling its cell"}, "ground_state": {"method": "r²SCAN", "program": "dft", "energy_above_hull_meV_per_atom": 162, "band_gap_eV": 0.78, "band_gap_with_spin_orbit_eV": 0.69, "magnetic_order": "none"}, "run_times": {"this_property": ["HSE06 single point with band energies (8 atoms, 147 k-points, bands at 3 k-points): 32 s on 16 vCPUs (AMD EPYC).", "HSE06 single point (8 atoms, 36 k-points): 8 s on 16 vCPUs (AMD EPYC).", "HSE06+SOC single point (8 atoms, 36 k-points): 44 s on 16 vCPUs (AMD EPYC).", "Together these used 22 vCPU-minutes."]}}